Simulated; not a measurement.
{"material": "Pnma SrCaGe(101) on I4/mmm Ca₂ZnN₂(110)", "family": "junctions of semiconductors and insulators", "design": {"substrate": "Ca2ZnN2", "film": "SrCaGe", "fit": 1}, "method": "One abrupt interface between two stoichiometric slabs in vacuum, at 0 K, with the film strained to the substrate. Indices are on the axes of each space group's standard setting. Each crystal was relaxed beforehand in r²SCAN+rVV10 in VASP. The learned potential PET-MAD ranked its faces and endings, and with D3 chose the arrangement, and but for magnetic metals and some other magnets set the film's thinning and inner displacements and each slab's far face, which DFT holds as they are. r²SCAN+rVV10 in our DFT code (PAW, 480 eV, dipole correction) relaxed up to 6 Å on each side of the interface, and the same atoms of each slab alone, for up to three pairs of endings. The values are those of the pair with the highest work of separation less the cost of its two cuts, which is the potential's less what the bare slabs gain in DFT. Band edges are those of the unstrained bulk crystals in HSE06, plus any spin–orbit shift from r²SCAN in VASP, lined up by the atoms' potentials in each slab's middle, and followed to the interface along any field there.", "check_against_measurements": {"summary": "The valence offsets were compared with published measurements on 103 pairs, whatever face was measured, and the conduction offsets on 40, many of them derived from measured gaps. They were 0.91 and 0.93 eV off (root mean square). Half of the valence offsets were within 0.38 eV, but 19 missed by over 1 eV, and the worst by 3.9 eV. Sorted afterwards, those with a face that is said to be made neutral by a partly filled plane, or with a warning of a field, did no better than predicting no change, and those with a gap of over 6 eV were about 1.2 eV off. The work and the dipole are unchecked. About a fifth of the library was added after this comparison: most of its magnets, ordered alloys and semimetals, every crystal of over 24 atoms, and those with Pr, Nd or a noble gas.", "properties": {"valence offset": {"bar": "missed, with a mean error in a change of 0.92 eV, against a bar of 0.35 and 1.76 for predicting no change", "least_change_taken_as_resolved": "0.95 eV"}, "conduction offset": {"bar": "missed, with a mean error in a change of 0.70 eV, against a bar of 0.35 and 1.42 for predicting no change", "least_change_taken_as_resolved": "0.95 eV"}}}, "known_limit": "Our DFT code often warns that a k-mesh, which is shifted off Γ, lacks the crystal's symmetry. For 107 bulk crystals with that warning, the HSE06 gaps were within 0.1 eV of VASP's. Its effect on the slabs is untested.", "warnings": ["Nothing tests how far the two crystals would react in time, or whether this interface could be grown. Other faces, endings or oxygen contents can give very different values."], "caution": "Some of these results are doubtful; see the notes after them.", "substrate": {"formula": "Ca2ZnN2", "space_group": "I4/mmm", "lattice_lengths_A": [3.563, 3.563, 12.53], "face": "(110)", "cells_in_the_ending": 1, "outer_planes_before_relaxing": "Ca₂ZnN₂, Ca₂ZnN₂ at 2.5 Å", "on_the_relaxed_bare_face": "each element's outermost atom lies at a depth of 0.0 Å for Zn, 0.1 Å for Ca and 0.1 Å for N", "hse06_gap_eV": 1.6, "r2scan_rvv10_gap_without_spin_orbit_coupling_eV": 0.94, "spin_orbit_coupling_included": true, "bare_ionisation_energy_eV": 4.17, "bare_electron_affinity_eV": 2.57}, "film": {"formula": "SrCaGe", "space_group": "Pnma", "lattice_lengths_A": [8.089, 4.923, 9.116], "face": "(101)", "cells_in_the_ending": 1, "outer_planes_before_relaxing": "Sr₂Ge, Ca at 0.7 Å, Ge at 1.3 Å, Ca at 1.6 Å", "on_the_relaxed_bare_face": "each element's outermost atom lies at a depth of 0.0 Å for Sr, 0.5 Å for Ge and 0.8 Å for Ca", "note": "The lattice lengths are the unstrained crystal's, and the bare levels the strained film's.", "hse06_gap_eV": 0.86, "r2scan_rvv10_gap_without_spin_orbit_coupling_eV": 0.73, "spin_orbit_coupling_included": true, "bare_ionisation_energy_eV": 3.24, "bare_electron_affinity_eV": 2.38}, "fit": "1 cell of SrCaGe(101) on 2 of Ca₂ZnN₂(110), with [010] along [1-10], in 63.1 Å² and 138 atoms; the film is strained by +2.8% and +2.4% in the plane and −1.3% along its normal", "values": {"valence_offset_eV": 0.2, "conduction_offset_eV": -0.54, "work_of_separation_J_per_m2": 1.18, "shortest_distance_across_A": 2.08, "interface_dipole_eV": -0.73, "alignment": "straddling (type I), with the lower conduction edge in SrCaGe and the higher valence edge in SrCaGe"}, "standard_errors": {}, "definitions": {"valence_offset_eV": "The film's valence edge less the substrate's.", "conduction_offset_eV": "The film's conduction edge less the substrate's.", "work_of_separation_J_per_m2": "The energy to part the interface into two relaxed slabs, with the film still strained.", "shortest_distance_across_A": "The shortest distance between an atom of the substrate and one of the film.", "interface_dipole_eV": "How far joining raises the film's levels against the substrate's, from where a common vacuum level puts them."}, "search": ["the learned potential PET-MAD, with D3's dispersion, relaxed 32 placings, and has a work of separation of 1.48 J/m² for this one", "Ca₂ZnN₂ ends, before relaxing and in one cell of its face, in Ca₂ZnN₂, Ca₂ZnN₂ at 2.5 Å", "SrCaGe ends, before relaxing and in one cell of its face, in Sr₂Ge, Ca at 0.7 Å, Ge at 1.3 Å, Ca at 1.6 Å"], "other_endings": [], "bonding": "shortest distance across 2.08 Å (Ge–N, the film's atom first); contacts within 1.17 times their covalent radii and 0.7 Å of both atoms' shortest: Ge–N 1.6 per nm² at 2.08 Å, Ca–N 1.6 per nm² at 2.40 Å, Sr–N 3.2 per nm² at 2.47–2.52 Å, Sr–Zn 3.2 per nm² at 3.01–3.11 Å, Ca–Ca 1.6 per nm² at 3.74 Å", "structure": {"cell_A": [[5.039, 0.0, 0.0], [0.0, 12.53, 0.0], [0.0, 0.0, 57.6]], "symbols": "Ca Ca Zn N N Ca Ca Zn N N Ca Ca Zn N N Ca Ca Zn N N Ca Ca Zn N N Ca Ca Zn N N Ca Ca Zn N N Ca Ca Zn N N Ca Ca Zn N N Ca Ca Zn N N Ca Ca Zn N N Ca Ca Zn N N Ca Ca Zn N N Ca Ca Zn N N Ca Ca Zn N N Ca Ca Zn N N Ca Ca Zn N N Ca Ca Zn N N Sr Ge Sr Ca Ge Ca Ca Ge Ca Sr Ge Sr Sr Ge Sr Ca Ge Ca Ca Ge Ca Sr Ge Sr Sr Ge Sr Ca Ge Ca Ca Ge Ca Sr Ge Sr Sr Ge Sr Ca Ge Ca Ca Ge Ca Sr Ge Sr", "substrate_atoms": 90, "positions_from_the_learned_potential_A": [[0.0, 4.16, 6.8], [2.52, 2.1, 6.8], [0.0, 12.53, 6.7], [5.04, 1.82, 6.8], [2.51, 4.44, 6.8], [2.52, 4.23, 9.27], [5.04, 2.04, 9.27], [2.52, 12.53, 9.24], [2.52, 1.82, 9.25], [5.04, 4.44, 9.25], [0.0, 4.23, 11.77], [2.52, 2.04, 11.77], [0.0, 0.0, 11.77], [0.0, 1.83, 11.77], [2.52, 4.44, 11.77], [2.52, 4.23, 14.29], [0.0, 2.04, 14.29], [2.52, 0.0, 14.29], [2.52, 1.83, 14.29], [5.04, 4.44, 14.29], [0.0, 4.23, 16.81], [2.52, 2.04, 16.81], [0.0, 0.0, 16.81], [0.0, 1.83, 16.81], [2.52, 4.44, 16.81], [2.52, 4.23, 19.33], [0.0, 2.04, 19.33], [2.52, 0.0, 19.33], [2.52, 1.83, 19.33], [5.04, 4.44, 19.33], [0.0, 4.23, 21.85], [2.52, 2.04, 21.85], [0.0, 0.0, 21.85], [0.0, 1.83, 21.85], [2.52, 4.44, 21.85], [2.52, 4.22, 24.3], [0.0, 2.02, 24.3], [2.52, 12.53, 24.38], [2.52, 1.83, 24.39], [5.04, 4.43, 24.4], [0.0, 4.19, 26.79], [2.52, 1.99, 26.79], [0.0, 12.47, 26.84], [0.0, 1.77, 26.85], [2.52, 4.4, 26.84], [2.52, 10.43, 6.8], [0.0, 8.37, 6.8], [2.52, 6.26, 6.7], [2.52, 8.09, 6.8], [5.03, 10.7, 6.8], [5.04, 10.49, 9.27], [2.52, 8.3, 9.27], [0.0, 6.26, 9.24], [5.04, 8.09, 9.25], [2.52, 10.7, 9.25], [2.52, 10.49, 11.77], [0.0, 8.3, 11.77], [2.52, 6.26, 11.77], [2.52, 8.09, 11.77], [5.04, 10.7, 11.77], [0.0, 10.49, 14.29], [2.52, 8.3, 14.29], [0.0, 6.26, 14.29], [0.0, 8.09, 14.29], [2.52, 10.7, 14.29], [2.52, 10.49, 16.81], [0.0, 8.3, 16.81], [2.52, 6.26, 16.81], [2.52, 8.09, 16.81], [5.04, 10.7, 16.81], [0.0, 10.49, 19.33], [2.52, 8.3, 19.33], [0.0, 6.26, 19.33], [0.0, 8.09, 19.33], [2.52, 10.7, 19.33], [2.52, 10.49, 21.85], [0.0, 8.3, 21.85], [2.52, 6.26, 21.85], [2.52, 8.09, 21.85], [5.04, 10.7, 21.85], [0.0, 10.5, 24.29], [2.52, 8.3, 24.29], [0.0, 6.26, 24.38], [0.0, 8.1, 24.39], [2.52, 10.69, 24.44], [2.52, 10.5, 26.82], [0.0, 8.3, 26.72], [2.52, 6.26, 26.85], [2.52, 8.1, 27.0], [0.0, 10.63, 27.03], [2.53, 1.75, 50.9], [0.01, 11.99, 50.46], [5.04, 8.89, 50.47], [2.52, 5.64, 50.16], [0.0, 4.12, 49.59], [2.53, 11.23, 49.18], [0.01, 1.33, 48.25], [2.52, 8.19, 48.25], [0.01, 6.46, 47.56], [2.52, 3.81, 47.0], [2.53, 0.55, 46.7], [0.01, 10.42, 46.81], [2.53, 7.62, 44.88], [0.01, 4.89, 44.86], [0.01, 1.57, 44.63], [2.52, 11.44, 44.2], [0.01, 9.72, 43.61], [2.52, 4.16, 43.29], [0.0, 6.8, 42.42], [2.52, 1.24, 42.1], [0.0, 12.05, 41.5], [2.52, 9.39, 41.07], [2.52, 6.06, 40.85], [0.01, 3.33, 40.83], [2.53, 0.61, 38.91], [0.01, 10.41, 38.89], [0.01, 7.09, 38.66], [2.52, 4.43, 38.24], [0.01, 2.71, 37.64], [2.52, 9.68, 37.32], [0.0, 12.32, 36.45], [2.52, 6.76, 36.13], [0.0, 5.04, 35.53], [2.52, 2.38, 35.11], [2.52, 11.58, 34.88], [0.01, 8.85, 34.86], [2.52, 6.15, 33.01], [0.01, 3.45, 32.9], [0.0, 0.08, 32.76], [2.52, 10.05, 32.24], [0.0, 8.25, 31.58], [2.53, 2.68, 31.43], [0.0, 5.31, 30.46], [2.52, 12.32, 30.18], [0.0, 10.75, 29.43], [2.52, 7.81, 29.49], [2.52, 4.38, 28.92], [0.01, 1.79, 29.33]], "relaxed_positions_A": [[0.0, 4.16, 6.8], [2.52, 2.1, 6.8], [0.0, 12.53, 6.7], [5.04, 1.82, 6.8], [2.51, 4.44, 6.8], [2.52, 4.23, 9.27], [5.04, 2.04, 9.27], [2.52, 12.53, 9.24], [2.52, 1.82, 9.25], [5.04, 4.44, 9.25], [0.0, 4.23, 11.77], [2.52, 2.04, 11.77], [0.0, 0.0, 11.77], [0.0, 1.83, 11.77], [2.52, 4.44, 11.77], [2.52, 4.23, 14.29], [0.0, 2.04, 14.29], [2.52, 0.0, 14.29], [2.52, 1.83, 14.29], [5.04, 4.44, 14.29], [0.0, 4.23, 16.81], [2.52, 2.04, 16.81], [0.0, 0.0, 16.81], [0.0, 1.83, 16.81], [2.52, 4.44, 16.81], [2.52, 4.23, 19.33], [0.0, 2.04, 19.33], [2.52, 0.0, 19.33], [2.52, 1.83, 19.33], [5.04, 4.44, 19.33], [0.0, 4.23, 21.85], [2.52, 2.04, 21.85], [0.0, 0.0, 21.85], [0.0, 1.83, 21.85], [2.52, 4.44, 21.85], [2.52, 4.23, 24.34], [0.0, 2.03, 24.33], [2.52, 12.53, 24.36], [2.52, 1.82, 24.37], [5.04, 4.43, 24.37], [0.0, 4.26, 26.83], [2.52, 2.0, 26.78], [0.0, 12.47, 26.83], [0.0, 1.78, 26.85], [2.52, 4.37, 26.81], [2.52, 10.43, 6.8], [0.0, 8.37, 6.8], [2.52, 6.26, 6.7], [2.52, 8.09, 6.8], [5.03, 10.7, 6.8], [5.04, 10.49, 9.27], [2.52, 8.3, 9.27], [0.0, 6.26, 9.24], [5.04, 8.09, 9.25], [2.52, 10.7, 9.25], [2.52, 10.49, 11.77], [0.0, 8.3, 11.77], [2.52, 6.26, 11.77], [2.52, 8.09, 11.77], [5.04, 10.7, 11.77], [0.0, 10.49, 14.29], [2.52, 8.3, 14.29], [0.0, 6.26, 14.29], [0.0, 8.09, 14.29], [2.52, 10.7, 14.29], [2.52, 10.49, 16.81], [0.0, 8.3, 16.81], [2.52, 6.26, 16.81], [2.52, 8.09, 16.81], [5.04, 10.7, 16.81], [0.0, 10.49, 19.33], [2.52, 8.3, 19.33], [0.0, 6.26, 19.33], [0.0, 8.09, 19.33], [2.52, 10.7, 19.33], [2.52, 10.49, 21.85], [0.0, 8.3, 21.85], [2.52, 6.26, 21.85], [2.52, 8.09, 21.85], [5.04, 10.7, 21.85], [0.0, 10.49, 24.32], [2.52, 8.29, 24.33], [0.0, 6.26, 24.39], [0.0, 8.1, 24.36], [2.52, 10.7, 24.4], [2.52, 10.5, 26.82], [0.0, 8.25, 26.74], [2.52, 6.26, 26.86], [2.52, 8.15, 26.95], [0.0, 10.63, 27.03], [2.53, 1.74, 50.92], [0.01, 11.97, 50.49], [5.04, 8.87, 50.5], [2.52, 5.63, 50.18], [0.0, 4.11, 49.62], [2.52, 11.21, 49.21], [0.01, 1.32, 48.28], [2.52, 8.17, 48.27], [0.0, 6.45, 47.59], [2.52, 3.8, 47.03], [2.52, 0.54, 46.73], [0.0, 10.4, 46.84], [2.53, 7.61, 44.91], [0.0, 4.88, 44.89], [0.0, 1.55, 44.66], [2.52, 11.42, 44.23], [0.01, 9.7, 43.64], [2.52, 4.15, 43.32], [0.0, 6.78, 42.45], [2.52, 1.22, 42.13], [0.0, 12.03, 41.53], [2.52, 9.37, 41.1], [2.52, 6.05, 40.88], [0.0, 3.32, 40.86], [2.53, 0.6, 38.94], [0.0, 10.4, 38.92], [0.0, 7.07, 38.69], [2.52, 4.41, 38.26], [0.01, 2.69, 37.67], [2.52, 9.67, 37.35], [0.0, 12.3, 36.48], [2.52, 6.74, 36.16], [0.0, 5.02, 35.56], [2.52, 2.36, 35.13], [2.52, 11.57, 34.91], [0.0, 8.84, 34.89], [2.52, 6.17, 33.03], [0.0, 3.47, 32.9], [0.0, 0.11, 32.76], [2.52, 10.04, 32.24], [0.0, 8.27, 31.64], [2.52, 2.76, 31.38], [0.0, 5.36, 30.4], [2.52, 12.33, 30.21], [0.0, 10.75, 29.43], [2.52, 7.81, 29.45], [2.52, 4.32, 28.88], [0.0, 1.81, 29.31]], "largest_force_eV_per_A": 0.067}, "notes_on_the_results": {"warnings": ["The slab of SrCaGe carries a field, by which its levels are put 0.21 eV lower at the interface than in its middle. The values are less sure for that.", "The joined cell has next to no gap in r²SCAN, so the offsets depend on how the states there are filled."]}, "run_times": ["structure search with the learned potential PET-MAD and D3 (138 atoms): 207 s on 16 vCPUs (AMD EPYC).", "r²SCAN+rVV10 potentials and edges of a bulk crystal in our DFT code, 2 runs (5 to 12 atoms): 7 to 16 s each on 16 vCPUs (AMD EPYC, Intel Xeon).", "HSE06 band edges of a bulk crystal in our DFT code, 2 runs (5 to 12 atoms): 6 to 9 s each on 16 vCPUs (AMD EPYC).", "r²SCAN+rVV10 relaxation of a slab in our DFT code, 3 runs (48 to 138 atoms): 53 to 685 s each on 16 vCPUs (AMD EPYC).", "r²SCAN+rVV10 single point of a slab in our DFT code, 3 runs (48 to 138 atoms): 45 to 187 s each on 16 vCPUs (AMD EPYC, Intel Xeon)."]}